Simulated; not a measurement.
{"material": "Fm-3m NaH(100) on F-43m CdSe(110)", "family": "junctions of semiconductors and insulators", "design": {"substrate": "CdSe F-43m", "film": "NaH", "fit": 1}, "method": "One abrupt interface between two stoichiometric slabs in vacuum, at 0 K, with the film strained to the substrate. Indices are on the axes of each space group's standard setting. Each crystal was relaxed beforehand in r²SCAN+rVV10 in VASP. The learned potential PET-MAD ranked its faces and endings, and with D3 chose the arrangement, and but for magnetic metals and some other magnets set the film's thinning and inner displacements and each slab's far face, which DFT holds as they are. r²SCAN+rVV10 in our DFT code (PAW, 480 eV, dipole correction) relaxed up to 6 Å on each side of the interface, and the same atoms of each slab alone, for up to three pairs of endings. The values are those of the pair with the highest work of separation less the cost of its two cuts, which is the potential's less what the bare slabs gain in DFT. Band edges are those of the unstrained bulk crystals in HSE06, plus any spin–orbit shift from r²SCAN in VASP, lined up by the atoms' potentials in each slab's middle, and followed to the interface along any field there.", "check_against_measurements": {"summary": "The valence offsets were compared with published measurements on 103 pairs, whatever face was measured, and the conduction offsets on 40, many of them derived from measured gaps. They were 0.91 and 0.93 eV off (root mean square). Half of the valence offsets were within 0.38 eV, but 19 missed by over 1 eV, and the worst by 3.9 eV. Sorted afterwards, those with a face that is said to be made neutral by a partly filled plane, or with a warning of a field, did no better than predicting no change, and those with a gap of over 6 eV were about 1.2 eV off. The work and the dipole are unchecked. About a fifth of the library was added after this comparison: most of its magnets, ordered alloys and semimetals, every crystal of over 24 atoms, and those with Pr, Nd or a noble gas.", "properties": {"valence offset": {"bar": "missed, with a mean error in a change of 0.92 eV, against a bar of 0.35 and 1.76 for predicting no change", "least_change_taken_as_resolved": "0.95 eV"}, "conduction offset": {"bar": "missed, with a mean error in a change of 0.70 eV, against a bar of 0.35 and 1.42 for predicting no change", "least_change_taken_as_resolved": "0.95 eV"}}}, "known_limit": "Our DFT code often warns that a k-mesh, which is shifted off Γ, lacks the crystal's symmetry. For 107 bulk crystals with that warning, the HSE06 gaps were within 0.1 eV of VASP's. Its effect on the slabs is untested.", "warnings": ["Nothing tests how far the two crystals would react in time, or whether this interface could be grown. Other faces, endings or oxygen contents can give very different values."], "caution": "Some of these results are doubtful; see the notes after them.", "substrate": {"formula": "CdSe", "space_group": "F-43m", "lattice_lengths_A": [6.111, 6.111, 6.111], "face": "(110)", "cells_in_the_ending": 1, "outer_planes_before_relaxing": "CdSe, CdSe at 2.2 Å", "on_the_relaxed_bare_face": "each element's outermost atom lies at a depth of 0.0 Å for Se and 0.7 Å for Cd", "hse06_gap_eV": 1.39, "r2scan_rvv10_gap_without_spin_orbit_coupling_eV": 1.01, "spin_orbit_coupling_included": true, "bare_ionisation_energy_eV": 6.19, "bare_electron_affinity_eV": 4.8}, "film": {"formula": "NaH", "space_group": "Fm-3m", "lattice_lengths_A": [4.759, 4.759, 4.759], "face": "(100)", "cells_in_the_ending": 1, "outer_planes_before_relaxing": "NaH, NaH at 2.4 Å", "on_the_relaxed_bare_face": "each element's outermost atom lies at a depth of 0.0 Å for H and 0.0 Å for Na", "note": "The lattice lengths are the unstrained crystal's, and the bare levels the strained film's.", "hse06_gap_eV": 4.9, "r2scan_rvv10_gap_without_spin_orbit_coupling_eV": 4.4, "spin_orbit_coupling_included": false, "bare_ionisation_energy_eV": 5.03, "bare_electron_affinity_eV": 0.13}, "fit": "9 cells of NaH(100) on 4 of CdSe(110), with [01-2] along [1-1-1], in 105.6 Å² and 232 atoms; the film is strained by +4.8% and −1.1% in the plane and −0.6% along its normal", "values": {"valence_offset_eV": -0.97, "conduction_offset_eV": 2.54, "work_of_separation_J_per_m2": 0.46, "shortest_distance_across_A": 1.83, "interface_dipole_eV": -2.13, "alignment": "straddling (type I), with the lower conduction edge in CdSe and the higher valence edge in CdSe"}, "standard_errors": {}, "definitions": {"valence_offset_eV": "The film's valence edge less the substrate's.", "conduction_offset_eV": "The film's conduction edge less the substrate's.", "work_of_separation_J_per_m2": "The energy to part the interface into two relaxed slabs, with the film still strained.", "shortest_distance_across_A": "The shortest distance between an atom of the substrate and one of the film.", "interface_dipole_eV": "How far joining raises the film's levels against the substrate's, from where a common vacuum level puts them."}, "search": ["the learned potential PET-MAD, with D3's dispersion, relaxed 32 placings, and has a work of separation of 0.58 J/m² for this one", "CdSe ends, before relaxing and in one cell of its face, in CdSe, CdSe at 2.2 Å", "NaH ends, before relaxing and in one cell of its face, in NaH, NaH at 2.4 Å"], "other_endings": [], "bonding": "shortest distance across 1.83 Å (H–Cd, the film's atom first); contacts within 1.17 times their covalent radii and 0.7 Å of both atoms' shortest: H–Cd 3.8 per nm² at 1.83–1.86 Å, Na–Se 9.5 per nm² at 2.86–3.34 Å", "structure": {"cell_A": [[8.642, 6.111, 0.0], [-8.642, 6.111, 0.0], [0.0, 0.0, 56.0]], "symbols": "Cd Se Cd Se Cd Se Cd Se Cd Se Cd Se Cd Se Cd Se Cd Se Cd Se Cd Se Cd Se Cd Se Cd Se Cd Se Cd Se Cd Se Cd Se Cd Se Cd Se Cd Se Cd Se Cd Se Cd Se Cd Se Cd Se Cd Se Cd Se Cd Se Cd Se Cd Se Cd Se Cd Se Cd Se Cd Se Cd Se Cd Se Cd Se Cd Se Cd Se Cd Se Cd Se Cd Se Cd Se Na H Na H Na H Na H Na H Na H Na H Na H Na H Na H Na H Na H Na H Na H Na H Na H Na H Na H Na H Na H Na H Na H Na H Na H Na H Na H Na H Na H Na H Na H Na H Na H Na H Na H Na H Na H Na H Na H Na H Na H Na H Na H Na H Na H Na H Na H Na H Na H Na H Na H Na H Na H Na H Na H Na H Na H Na H Na H Na H Na H Na H Na H Na H Na H Na H Na H Na H Na H Na H Na H Na H Na H", "substrate_atoms": 88, "positions_from_the_learned_potential_A": [[-4.32, 6.59, 8.18], [-2.15, 7.8, 7.45], [-2.16, 9.18, 9.68], [4.32, 4.6, 9.85], [-4.32, 6.15, 12.0], [-2.16, 7.68, 11.91], [-2.16, 9.17, 14.11], [4.32, 4.58, 14.11], [-4.32, 6.11, 16.27], [-2.16, 7.64, 16.27], [-2.16, 9.17, 18.43], [4.32, 4.58, 18.43], [-4.32, 6.11, 20.59], [-2.16, 7.64, 20.59], [-2.16, 9.17, 22.75], [4.32, 4.58, 22.75], [-4.36, 6.13, 24.88], [-2.17, 7.62, 24.89], [-2.15, 9.09, 27.04], [4.37, 4.59, 27.17], [-4.5, 6.13, 29.23], [-2.23, 7.67, 29.27], [0.0, 0.48, 8.18], [2.17, 1.69, 7.45], [2.17, 3.07, 9.68], [0.0, 4.6, 9.85], [0.01, 0.04, 12.0], [2.16, 1.57, 11.91], [2.16, 3.06, 14.11], [-0.0, 4.58, 14.11], [0.0, 0.0, 16.27], [-6.48, 7.64, 16.27], [2.16, 3.06, 18.43], [-0.0, 4.58, 18.43], [-0.0, 0.0, 20.59], [2.16, 1.53, 20.59], [2.16, 3.06, 22.75], [0.0, 4.58, 22.75], [0.01, 12.21, 24.91], [2.15, 1.56, 24.94], [2.18, 3.07, 27.11], [0.02, 4.62, 27.04], [8.5, 6.2, 29.15], [2.04, 1.64, 29.3], [0.0, 6.59, 8.18], [2.17, 7.8, 7.45], [2.17, 9.18, 9.68], [0.0, 10.71, 9.85], [0.01, 6.15, 12.0], [2.16, 7.68, 11.91], [2.16, 9.17, 14.11], [0.0, 10.69, 14.11], [0.0, 6.11, 16.27], [2.16, 7.64, 16.27], [2.16, 9.17, 18.43], [0.0, 10.69, 18.43], [-0.0, 6.11, 20.59], [2.16, 7.64, 20.59], [2.16, 9.17, 22.75], [0.0, 10.69, 22.75], [0.02, 6.14, 24.87], [2.19, 7.62, 24.89], [2.19, 9.13, 27.03], [0.01, 10.66, 27.08], [-0.09, 6.04, 29.21], [2.19, 7.56, 29.16], [4.33, 6.59, 8.18], [-2.15, 1.69, 7.45], [-2.16, 3.07, 9.68], [-4.32, 4.6, 9.85], [4.33, 6.15, 12.0], [-2.16, 1.57, 11.91], [-2.16, 3.06, 14.11], [-4.32, 4.58, 14.11], [4.32, 6.11, 16.27], [6.48, 7.64, 16.27], [-2.16, 3.06, 18.43], [-4.32, 4.58, 18.43], [4.32, 6.11, 20.59], [-2.16, 1.53, 20.59], [-2.16, 3.06, 22.75], [-4.32, 4.58, 22.75], [4.33, 6.06, 24.94], [6.48, 7.61, 24.89], [-2.17, 3.14, 26.93], [-4.36, 4.63, 27.07], [4.53, 6.24, 29.22], [-2.12, 1.86, 29.21], [-5.22, 5.37, 48.52], [-2.82, 5.71, 48.55], [1.03, 11.15, 46.17], [-5.22, 5.37, 46.17], [-5.22, 5.37, 43.81], [3.9, 9.1, 43.81], [-2.82, 5.71, 41.45], [-5.22, 5.37, 41.45], [-5.22, 5.37, 39.08], [-5.7, 7.75, 39.08], [-2.82, 5.71, 36.72], [-5.22, 5.37, 36.72], [-5.13, 5.32, 34.44], [-2.77, 5.72, 34.32], [-2.64, 5.84, 31.81], [-4.67, 5.27, 30.85], [1.5, 8.76, 48.52], [3.9, 9.1, 48.55], [-0.89, 8.43, 46.17], [1.5, 8.77, 46.17], [1.5, 8.76, 43.81], [1.98, 6.39, 43.81], [3.9, 9.1, 41.45], [1.5, 8.76, 41.45], [1.5, 8.76, 39.08], [1.02, 11.14, 39.08], [3.9, 9.1, 36.72], [1.5, 8.76, 36.72], [1.53, 8.8, 34.16], [3.91, 9.08, 34.44], [3.99, 9.21, 31.04], [1.74, 9.32, 31.99], [-0.42, 6.05, 48.52], [1.98, 6.39, 48.55], [-2.81, 5.72, 46.17], [-0.42, 6.05, 46.17], [-0.42, 6.05, 43.81], [0.06, 3.67, 43.81], [1.98, 6.39, 41.45], [-0.42, 6.05, 41.45], [-0.42, 6.05, 39.08], [-0.9, 8.42, 39.08], [1.98, 6.39, 36.72], [-0.42, 6.05, 36.72], [-0.39, 6.04, 34.41], [2.02, 6.41, 34.1], [2.16, 6.03, 31.69], [-0.11, 5.48, 30.96], [0.54, 1.29, 48.52], [-5.7, 7.74, 48.55], [6.79, 7.07, 46.17], [0.54, 1.3, 46.17], [0.54, 1.3, 43.81], [1.02, 11.14, 43.81], [-5.7, 7.75, 41.45], [0.54, 1.3, 41.45], [0.54, 1.3, 39.08], [0.06, 3.67, 39.08], [-5.7, 7.75, 36.72], [0.54, 1.3, 36.72], [0.46, 1.37, 34.42], [-5.8, 7.65, 34.43], [-5.94, 7.87, 32.15], [0.43, 1.26, 32.25], [-1.38, 10.8, 48.52], [1.02, 11.14, 48.55], [4.87, 4.36, 46.17], [-1.38, 10.81, 46.17], [-1.38, 10.8, 43.81], [-0.9, 8.42, 43.81], [1.02, 11.14, 41.45], [-1.38, 10.8, 41.45], [-1.38, 10.8, 39.08], [6.78, 7.07, 39.08], [1.02, 11.14, 36.72], [-1.38, 10.8, 36.72], [-1.41, 10.71, 34.41], [1.0, 11.2, 34.34], [-7.44, 5.3, 32.03], [-0.5, 11.22, 30.63], [-3.3, 8.08, 48.52], [-0.9, 8.42, 48.55], [-5.69, 7.75, 46.17], [-3.3, 8.09, 46.17], [-3.3, 8.09, 43.81], [-2.82, 5.71, 43.81], [-0.9, 8.42, 41.45], [-3.3, 8.09, 41.45], [-3.3, 8.09, 39.08], [4.86, 4.35, 39.08], [-0.9, 8.42, 36.72], [-3.3, 8.09, 36.72], [-3.3, 8.13, 34.28], [-0.87, 8.4, 34.36], [0.1, 9.09, 30.38], [-3.78, 7.79, 32.2], [-2.34, 3.33, 48.52], [0.06, 3.67, 48.55], [3.91, 9.11, 46.17], [-2.34, 3.34, 46.17], [-2.34, 3.33, 43.81], [6.78, 7.07, 43.81], [0.06, 3.67, 41.45], [-2.34, 3.33, 41.45], [-2.34, 3.33, 39.08], [-2.82, 5.71, 39.08], [0.06, 3.67, 36.72], [-2.34, 3.33, 36.72], [-2.34, 3.37, 34.27], [0.04, 3.73, 34.46], [0.07, 3.25, 31.19], [-2.42, 3.39, 32.09], [4.38, 6.73, 48.52], [6.78, 7.07, 48.55], [1.99, 6.39, 46.17], [4.38, 6.73, 46.17], [4.38, 6.73, 43.81], [4.86, 4.35, 43.81], [6.78, 7.07, 41.45], [4.38, 6.73, 41.45], [4.38, 6.73, 39.08], [3.9, 9.1, 39.08], [6.78, 7.07, 36.72], [4.38, 6.73, 36.72], [4.38, 6.71, 34.43], [6.69, 6.95, 34.25], [6.8, 7.1, 31.92], [4.64, 5.68, 30.99], [2.46, 4.01, 48.52], [4.86, 4.35, 48.55], [0.07, 3.68, 46.17], [2.46, 4.02, 46.17], [2.46, 4.01, 43.81], [-5.7, 7.75, 43.81], [4.86, 4.35, 41.45], [2.46, 4.01, 41.45], [2.46, 4.01, 39.08], [1.98, 6.39, 39.08], [4.86, 4.35, 36.72], [2.46, 4.01, 36.72], [2.47, 4.0, 34.28], [4.88, 4.38, 34.43], [4.64, 3.38, 30.81], [2.38, 3.89, 32.01]], "relaxed_positions_A": [[-4.32, 6.59, 8.18], [-2.15, 7.8, 7.45], [-2.16, 9.18, 9.68], [4.32, 4.6, 9.85], [-4.32, 6.15, 12.0], [-2.16, 7.68, 11.91], [-2.16, 9.17, 14.11], [4.32, 4.58, 14.11], [-4.32, 6.11, 16.27], [-2.16, 7.64, 16.27], [-2.16, 9.17, 18.43], [4.32, 4.58, 18.43], [-4.32, 6.11, 20.59], [-2.16, 7.64, 20.59], [-2.16, 9.17, 22.75], [4.32, 4.58, 22.75], [-4.36, 6.13, 24.89], [-2.17, 7.62, 24.87], [-2.15, 9.09, 27.04], [4.37, 4.58, 27.15], [-4.49, 6.15, 29.22], [-2.22, 7.68, 29.25], [0.0, 0.48, 8.18], [2.17, 1.69, 7.45], [2.17, 3.07, 9.68], [0.0, 4.6, 9.85], [0.01, 0.04, 12.0], [2.16, 1.57, 11.91], [2.16, 3.06, 14.11], [0.0, 4.58, 14.11], [0.0, 0.0, 16.27], [-6.48, 7.64, 16.27], [2.16, 3.06, 18.43], [0.0, 4.58, 18.43], [0.0, 0.0, 20.59], [2.16, 1.53, 20.59], [2.16, 3.06, 22.75], [0.0, 4.58, 22.75], [0.02, 12.21, 24.92], [2.15, 1.56, 24.92], [2.18, 3.06, 27.11], [0.02, 4.61, 27.01], [8.5, 6.19, 29.13], [2.04, 1.63, 29.29], [0.0, 6.59, 8.18], [2.17, 7.8, 7.45], [2.17, 9.18, 9.68], [0.0, 10.71, 9.85], [0.01, 6.15, 12.0], [2.16, 7.68, 11.91], [2.16, 9.17, 14.11], [0.0, 10.69, 14.11], [0.0, 6.11, 16.27], [2.16, 7.64, 16.27], [2.16, 9.17, 18.43], [0.0, 10.69, 18.43], [0.0, 6.11, 20.59], [2.16, 7.64, 20.59], [2.16, 9.17, 22.75], [0.0, 10.69, 22.75], [0.02, 6.15, 24.88], [2.2, 7.62, 24.87], [2.2, 9.13, 27.03], [0.01, 10.64, 27.05], [-0.08, 6.05, 29.18], [2.19, 7.57, 29.15], [4.33, 6.59, 8.18], [-2.15, 1.69, 7.45], [-2.16, 3.07, 9.68], [-4.32, 4.6, 9.85], [4.33, 6.15, 12.0], [-2.16, 1.57, 11.91], [-2.16, 3.06, 14.11], [-4.32, 4.58, 14.11], [4.32, 6.11, 16.27], [6.48, 7.64, 16.27], [-2.16, 3.06, 18.43], [-4.32, 4.58, 18.43], [4.32, 6.11, 20.59], [-2.16, 1.53, 20.59], [-2.16, 3.06, 22.75], [-4.32, 4.58, 22.75], [4.33, 6.06, 24.95], [6.48, 7.61, 24.87], [-2.16, 3.13, 26.93], [-4.35, 4.62, 27.05], [4.54, 6.26, 29.2], [-2.1, 1.85, 29.2], [-5.23, 5.36, 48.58], [-2.83, 5.7, 48.6], [1.02, 11.14, 46.23], [-5.23, 5.37, 46.22], [-5.23, 5.36, 43.87], [3.89, 9.1, 43.87], [-2.83, 5.7, 41.5], [-5.23, 5.36, 41.5], [-5.23, 5.36, 39.14], [-5.71, 7.74, 39.14], [-2.83, 5.7, 36.77], [-5.23, 5.36, 36.77], [-5.15, 5.32, 34.52], [-2.78, 5.72, 34.32], [-2.65, 5.84, 31.88], [-4.67, 5.27, 30.81], [1.49, 8.76, 48.58], [3.89, 9.1, 48.6], [-0.9, 8.43, 46.23], [1.49, 8.76, 46.22], [1.49, 8.76, 43.87], [1.97, 6.38, 43.87], [3.89, 9.1, 41.5], [1.49, 8.76, 41.5], [1.49, 8.76, 39.14], [1.01, 11.14, 39.14], [3.89, 9.1, 36.77], [1.49, 8.76, 36.77], [1.52, 8.79, 34.21], [3.91, 9.09, 34.43], [3.99, 9.2, 31.1], [1.74, 9.29, 31.99], [-0.43, 6.04, 48.58], [1.97, 6.38, 48.6], [-2.82, 5.71, 46.23], [-0.43, 6.05, 46.22], [-0.43, 6.04, 43.87], [0.05, 3.67, 43.87], [1.97, 6.38, 41.5], [-0.43, 6.04, 41.5], [-0.43, 6.04, 39.14], [-0.91, 8.42, 39.14], [1.97, 6.38, 36.77], [-0.43, 6.04, 36.77], [-0.4, 6.05, 34.46], [2.01, 6.41, 34.11], [2.14, 6.04, 31.74], [-0.11, 5.48, 30.92], [0.53, 1.29, 48.58], [-5.71, 7.74, 48.6], [6.78, 7.07, 46.23], [0.53, 1.29, 46.22], [0.53, 1.29, 43.87], [1.01, 11.14, 43.87], [-5.71, 7.74, 41.5], [0.53, 1.29, 41.5], [0.53, 1.29, 39.14], [0.05, 3.67, 39.14], [-5.71, 7.74, 36.77], [0.53, 1.29, 36.77], [0.46, 1.36, 34.47], [-5.79, 7.64, 34.44], [-5.95, 7.87, 32.18], [0.44, 1.25, 32.25], [-1.39, 10.79, 48.58], [1.01, 11.13, 48.6], [4.86, 4.35, 46.23], [-1.39, 10.8, 46.22], [-1.39, 10.8, 43.87], [-0.91, 8.42, 43.87], [1.01, 11.14, 41.5], [-1.39, 10.8, 41.5], [-1.39, 10.8, 39.14], [6.77, 7.06, 39.14], [1.01, 11.14, 36.77], [-1.39, 10.8, 36.77], [-1.41, 10.71, 34.47], [1.0, 11.18, 34.37], [-7.47, 5.27, 32.09], [-0.49, 11.22, 30.59], [-3.31, 8.08, 48.58], [-0.91, 8.42, 48.6], [-5.7, 7.75, 46.23], [-3.31, 8.08, 46.22], [-3.31, 8.08, 43.87], [-2.83, 5.7, 43.87], [-0.91, 8.42, 41.5], [-3.31, 8.08, 41.5], [-3.31, 8.08, 39.14], [4.85, 4.35, 39.14], [-0.91, 8.42, 36.77], [-3.31, 8.08, 36.77], [-3.31, 8.12, 34.31], [-0.88, 8.41, 34.37], [0.11, 9.06, 30.41], [-3.77, 7.8, 32.19], [-2.35, 3.33, 48.58], [0.05, 3.66, 48.6], [3.9, 9.11, 46.23], [-2.35, 3.33, 46.22], [-2.35, 3.33, 43.87], [6.77, 7.06, 43.87], [0.05, 3.67, 41.5], [-2.35, 3.33, 41.5], [-2.35, 3.33, 39.14], [-2.83, 5.7, 39.14], [0.05, 3.67, 36.77], [-2.35, 3.33, 36.77], [-2.36, 3.37, 34.31], [0.04, 3.73, 34.44], [0.1, 3.26, 31.27], [-2.44, 3.37, 32.08], [4.37, 6.72, 48.58], [6.77, 7.06, 48.6], [1.98, 6.39, 46.23], [4.37, 6.73, 46.22], [4.37, 6.72, 43.87], [4.85, 4.35, 43.87], [6.77, 7.06, 41.5], [4.37, 6.72, 41.5], [4.37, 6.72, 39.14], [3.89, 9.1, 39.14], [6.77, 7.06, 36.77], [4.37, 6.72, 36.77], [4.37, 6.71, 34.48], [6.7, 6.95, 34.26], [6.8, 7.13, 31.95], [4.63, 5.67, 30.95], [2.45, 4.0, 48.58], [4.85, 4.34, 48.6], [0.06, 3.67, 46.23], [2.45, 4.01, 46.22], [2.45, 4.01, 43.87], [-5.71, 7.74, 43.87], [4.85, 4.35, 41.5], [2.45, 4.01, 41.5], [2.45, 4.01, 39.14], [1.97, 6.38, 39.14], [4.85, 4.35, 36.77], [2.45, 4.01, 36.77], [2.46, 4.0, 34.32], [4.87, 4.38, 34.44], [4.61, 3.39, 30.83], [2.38, 3.9, 32.01]], "largest_force_eV_per_A": 0.058}, "notes_on_the_results": {"warnings": ["The joined cell has rearranged, moving an atom of Na in NaH by 2.0 Å, and another search could end elsewhere.", "The crystals have begun to react or mix, and the values include that. These atoms have lost at least half of their shortest bonds to their own crystal, and are bonded to the other: 1 Na of NaH (from H to Se)."]}, "run_times": ["structure search with the learned potential PET-MAD and D3 (232 atoms): 260 s on 16 vCPUs (AMD EPYC).", "r²SCAN+rVV10 potentials and edges of a bulk crystal in our DFT code, 2 runs (2 atoms): 5 to 6 s each on 16 vCPUs (AMD EPYC, Intel Xeon).", "HSE06 band edges of a bulk crystal in our DFT code, 2 runs (2 atoms): 4 to 11 s each on 16 vCPUs (AMD EPYC, Intel Xeon).", "r²SCAN+rVV10 relaxation of a slab in our DFT code, 3 runs (88 to 232 atoms): 84 to 582 s each on 16 vCPUs (AMD EPYC, Intel Xeon).", "r²SCAN+rVV10 single point of a slab in our DFT code, 3 runs (88 to 232 atoms): 79 to 220 s each on 16 vCPUs (Intel Xeon)."]}